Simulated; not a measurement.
{"property": "how strain changes a point defect's energies", "host": "bixbyite In2O3", "formula": "In2O3", "defect": "Hg on a site of In", "symbol": "Hg_In", "method": "Plane-wave PAW DFT, in a supercell of 160 sites with one k-point away from Γ, Gaussian smearing of 0.01 eV and no symmetry, at 0 K and without vibrations, dispersion or spin–orbit coupling. Each charge starts from its own lowest site, structure and spin, which a search of many sites, rebonded shapes and random moves had found in r²SCAN and HSE06, without strain. HSE06 relaxed the atoms to 0.005 eV/Å without strain, and to 0.01 at each strain of the series. DD-r²SCAN and r²SCAN each moved the atoms again, without strain. Each method has its own lattice and elastic constants, and its cutoff's middle is 510 eV in HSE06, 570 eV in DD-r²SCAN and 570 eV in r²SCAN. DD-r²SCAN is a dielectric-dependent global hybrid on r²SCAN, whose 23.2% of exact exchange is the inverse of r²SCAN's optical permittivity. Each relaxed cell was searched for lower electronic states, with an open shell's net spin held. A strained one starts from the unstrained structure and magnetic order, so another form may come lower under strain. Dipoles come from the stress less the perfect supercell's, averaged over the defect's own symmetry. Charged formation energies have Kumagai and Oba's correction, with r²SCAN's static permittivity and its slope in the strain. Their dipoles take the band edge's own slope, in place of the program's estimated offset.", "known_error": "Against measurements, and as a share of their mean size, HSE06 missed the volumes of 12 dopants in Si, Ge, GaAs and diamond by 20% on average, the pressure shifts of 16 levels in Si, Ge, GaAs and InP by 19%, and the traceless dipoles of 6 defects in Si and diamond by 26%, with every clear sign right. Most of those levels' shifts are largely the band's own. No other host was checked, and so no oxide or nitride.", "definitions": "Strain and stress are positive in tension. The conventional cell's a lies along x and its b in the plane of x and y, and tensors are listed as xx, yy, zz, yz, xz and xy. The elastic dipole is minus the formation energy's slope in the strain, with the atoms' chemical potentials fixed. The relaxation volume is that energy's slope in the pressure, where 1 Å³ is 6.24 meV/GPa. It's the crystal's change of volume at a fixed number of sites. An atom's listed neighbours are only its nearest, and may leave out bonds that are over about a tenth longer. A charged defect's values depend on where its electrons go, and have the Fermi level tied to the valence band's top unless they name the conduction band. Where a strain splits either edge, dipoles and slopes take its mean, while the series takes the highest valence state and the lowest conduction one. Under biaxial strain the crystal is a film on the named plane with a free face, and under uniaxial stress a bar along the named direction with free sides, both by linear elasticity. Slopes are for the printed orientation under each equivalent plane or direction. The series takes at each sign the one that lowers the energy most, as if the defect could turn. Each charge is oriented and turned by itself, so the difference of two charges' printed slopes needn't be a level's. The values hold only for the printed form and its copies under the host's symmetry. Any form on an unlike site or along an unlike bond wasn't strained, though it can lie close in energy and have slopes of the other sign.", "notes": ["All the methods share a supercell and k-point that needn't have the host's symmetry. Where an unpaired electron has nearly equal orbitals to choose from, that can pick one or turn the dipole."], "host_crystal": {"space_group": "Ia-3", "a_b_c_Å": {"HSE06": [10.139, 10.139, 10.139], "DD-r²SCAN": [10.079, 10.079, 10.079], "r²SCAN": [10.157, 10.157, 10.157]}, "volume_per_atom_Å3": {"HSE06": 13.03, "DD-r²SCAN": 12.8, "r²SCAN": 13.1}, "bulk_modulus_GPa": {"HSE06": 171, "DD-r²SCAN": 186, "r²SCAN": 169}, "elastic_constants_in_HSE06_GPa": {"C11": 260, "C12": 127, "C44": 67}, "band_gap_eV": {"HSE06": 2.64, "DD-r²SCAN": 3.67, "r²SCAN": 1.67}, "gap_under_pressure_meV_per_GPa": {"HSE06": 37.1, "DD-r²SCAN": 35.6, "r²SCAN": 33.7}, "dipole_to_add_per_unit_charge_for_the_conduction_band_in_HSE06_eV": [6.3, 6.3, 6.3, 0.0, 0.0, 0.0]}, "states": [{"charge": 1, "net_spin_μB": 0, "structure_in_HSE06": {"point_group_within_0.1_Å": "2", "in_words": "One Hg has 4 O at 1.99 to 2.08 Å, and lies on a site of In, which in the perfect crystal has 6 neighbours at a mean 2.19 Å.", "nearest_atoms_Å": ["Hg 0.00 0.00 0.00", "O -1.06 0.95 1.39", "O 1.06 -0.95 1.39", "O -1.07 1.26 -1.25", "O 1.07 -1.26 -1.25"]}, "Bader_charges_and_volumes_in_HSE06": "Hg +1.50 e and 15.5 Å³; the perfect host's In +1.97 e and 12.1 Å³; the perfect host's O -1.32 e and 13.6 Å³", "elastic_dipole_eV": {"HSE06": [3.0, 4.5, 4.6, 0.0, 0.0, 5.3], "DD-r²SCAN": [2.9, 4.5, 4.8, 0.0, 0.0, 5.3], "r²SCAN": [3.3, 4.4, 4.6, 0.0, 0.0, 4.3]}, "relaxation_volume_Å3": {"HSE06": 3.8, "DD-r²SCAN": 3.5, "r²SCAN": 3.9}, "relaxation_volume_with_the_Fermi_level_at_the_conduction_band_Å3": {"HSE06": 9.7, "DD-r²SCAN": 9.2, "r²SCAN": 9.3}, "slopes_of_the_formation_energy": {"meV_per_%_of_biaxial_strain": {"(0 0 1)": {"HSE06": -29, "DD-r²SCAN": -25, "r²SCAN": -31}, "(0 1 0)": {"HSE06": -32, "DD-r²SCAN": -31, "r²SCAN": -35}, "(1 0 0)": {"HSE06": -62, "DD-r²SCAN": -63, "r²SCAN": -58}}, "meV_per_%_of_strain_under_uniaxial_stress": {"[1 1 0]": {"HSE06": -80, "DD-r²SCAN": -79, "r²SCAN": -67}, "[1 -1 0]": {"HSE06": 61, "DD-r²SCAN": 61, "r²SCAN": 46}, "[1 0 -1], [1 0 1]": {"HSE06": -11, "DD-r²SCAN": -11, "r²SCAN": -12}, "[0 1 -1], [0 1 1]": {"HSE06": -21, "DD-r²SCAN": -22, "r²SCAN": -20}}}}, {"charge": 0, "net_spin_μB": 1, "structure_in_HSE06": {"point_group_within_0.04_Å": "2", "in_words": "One Hg has 4 O at 2.11 to 2.23 Å and 2 O at 2.45 Å, and lies on a site of In, which in the perfect crystal has 6 neighbours at a mean 2.19 Å. The largest moments, in μB, are 0.22 on Hg, 0.20 on O, 0.20 on O and 0.16 on O.", "nearest_atoms_Å": ["Hg 0.00 0.00 0.00", "O -1.14 -1.00 1.48", "O 1.14 0.99 1.48", "O 1.17 1.40 -1.29", "O -1.17 -1.40 -1.29", "O 1.71 -1.45 -0.99", "O -1.71 1.45 -0.99"]}, "Bader_charges_and_volumes_in_HSE06": "Hg +1.28 e and 16.9 Å³", "elastic_dipole_eV": {"HSE06": [4.1, 4.9, 5.4, 0.0, 0.0, -2.0], "DD-r²SCAN": [4.2, 5.1, 5.7, 0.0, 0.0, -2.0], "r²SCAN": [4.3, 4.9, 5.4, 0.0, 0.0, -1.6]}, "relaxation_volume_Å3": {"HSE06": 4.5, "DD-r²SCAN": 4.3, "r²SCAN": 4.6}, "slopes_of_the_formation_energy": {"meV_per_%_of_biaxial_strain": {"(0 0 1)": {"HSE06": -38, "DD-r²SCAN": -35, "r²SCAN": -38}, "(0 1 0)": {"HSE06": -48, "DD-r²SCAN": -48, "r²SCAN": -48}, "(1 0 0)": {"HSE06": -63, "DD-r²SCAN": -66, "r²SCAN": -61}}, "meV_per_%_of_strain_under_uniaxial_stress": {"[1 1 0]": {"HSE06": 14, "DD-r²SCAN": 14, "r²SCAN": 8}, "[1 -1 0]": {"HSE06": -40, "DD-r²SCAN": -39, "r²SCAN": -34}, "[1 0 -1], [1 0 1]": {"HSE06": -16, "DD-r²SCAN": -17, "r²SCAN": -16}, "[0 1 -1], [0 1 1]": {"HSE06": -21, "DD-r²SCAN": -23, "r²SCAN": -21}}}}, {"charge": -1, "net_spin_μB": 0, "structure_in_HSE06": {"point_group_within_0.1_Å": "2", "in_words": "One Hg has 6 O at 2.24 to 2.40 Å, and lies on a site of In, which in the perfect crystal has 6 neighbours at a mean 2.19 Å.", "nearest_atoms_Å": ["Hg 0.00 0.00 0.00", "O 1.58 -1.20 1.05", "O 1.58 1.20 -1.05", "O -1.32 1.27 -1.52", "O -1.32 -1.27 1.52", "O -0.94 -1.68 -1.43", "O -0.94 1.69 1.43"]}, "Bader_charges_and_volumes_in_HSE06": "Hg +1.10 e and 18.1 Å³", "elastic_dipole_eV": {"HSE06": [7.9, 7.2, 7.2, -0.8, 0.0, 0.0], "DD-r²SCAN": [8.4, 7.5, 7.6, -0.9, 0.0, 0.0], "r²SCAN": [7.7, 6.8, 7.0, -0.8, 0.0, 0.0]}, "relaxation_volume_Å3": {"HSE06": 7.0, "DD-r²SCAN": 6.8, "r²SCAN": 6.8}, "relaxation_volume_with_the_Fermi_level_at_the_conduction_band_Å3": {"HSE06": 1.0, "DD-r²SCAN": 1.1, "r²SCAN": 1.4}, "slopes_of_the_formation_energy": {"meV_per_%_of_biaxial_strain": {"(0 0 1)": {"HSE06": -80, "DD-r²SCAN": -82, "r²SCAN": -76}, "(0 1 0)": {"HSE06": -82, "DD-r²SCAN": -85, "r²SCAN": -78}, "(1 0 0)": {"HSE06": -67, "DD-r²SCAN": -66, "r²SCAN": -61}}, "meV_per_%_of_strain_under_uniaxial_stress": {"[1 1 0], [1 -1 0], [1 0 -1], [1 0 1]": {"HSE06": -27, "DD-r²SCAN": -29, "r²SCAN": -26}, "[0 1 -1]": {"HSE06": -33, "DD-r²SCAN": -35, "r²SCAN": -31}, "[0 1 1]": {"HSE06": -12, "DD-r²SCAN": -11, "r²SCAN": -11}}}}], "levels": [{"transition": "(+1/0)", "above_the_valence_band_eV": {"HSE06": 0.89, "DD-r²SCAN": 1.26, "r²SCAN": 0.37}, "growth_of_its_distance_from_the_valence_band_meV_per_GPa": {"HSE06": 5, "DD-r²SCAN": 5, "r²SCAN": 5}, "growth_of_its_distance_from_the_conduction_band_meV_per_GPa": {"HSE06": 32, "DD-r²SCAN": 30, "r²SCAN": 29}}, {"transition": "(0/-1)", "above_the_valence_band_eV": {"HSE06": 1.56, "DD-r²SCAN": 2.02, "r²SCAN": 1.1}, "growth_of_its_distance_from_the_valence_band_meV_per_GPa": {"HSE06": 15, "DD-r²SCAN": 15, "r²SCAN": 13}, "growth_of_its_distance_from_the_conduction_band_meV_per_GPa": {"HSE06": 22, "DD-r²SCAN": 20, "r²SCAN": 20}}], "agreement_of_the_methods": "Each of the defect's volumes and slopes has 3 methods. Of the 29 that aren't close to zero, they agree on every sign, and their range is a median 9% of the largest size. They agree on the order of the charges' volumes.", "series_in_HSE06": {"hydrostatic_pressure": {"volume_change_%": [-1.5, 0.0, 1.5], "pressure_GPa": [2.66, 0.0, -2.47], "band_gap_eV": [2.734, 2.637, 2.543], "charge_+1": {"change_in_formation_energy_meV": [59, 0, -62], "the_same_at_the_conduction_band_meV": [156, 0, -156], "mean_distance_from_Hg_to_its_4_nearest_O_Å": [2.027, 2.033, 2.038]}, "charge_0": {"change_in_formation_energy_meV": [72, 0, -72], "mean_distance_from_Hg_to_its_4_nearest_O_Å": [2.167, 2.175, 2.183]}, "charge_-1": {"change_in_formation_energy_meV": [112, 0, -111], "mean_distance_from_Hg_to_its_6_nearest_O_Å": [2.33, 2.343, 2.356]}, "(+1/0)_above_the_valence_band_eV": [0.903, 0.89, 0.88], "(0/-1)_above_the_valence_band_eV": [1.599, 1.559, 1.52]}, "biaxial_strain_on_(0 0 1)_unless_another_is_named": {"strain_%": [-2.0, -1.0, 0.0, 1.0, 2.0], "stress_GPa": [-5.54, -2.7, 0.0, 2.56, 4.99], "volume_change_per_unit_strain": 1.02, "band_gap_eV": [2.72, 2.685, 2.637, 2.558, 2.467], "rise_of_the_valence_top_beyond_its_mean_slope_meV": [38, 15, 0, 13, 33], "charge_+1": {"plane": ["(0 0 1)", "(0 0 1)", null, "(1 0 0)", "(1 0 0)"], "change_in_formation_energy_meV": [86, 42, 0, -55, -113], "the_same_at_the_conduction_band_meV": [169, 90, 0, -134, -284], "mean_distance_from_Hg_to_its_4_nearest_O_Å": [2.024, 2.028, 2.033, 2.034, 2.035]}, "charge_0": {"plane": ["(0 0 1)", "(0 0 1)", null, "(1 0 0)", "(1 0 0)"], "change_in_formation_energy_meV": [68, 36, 0, -66, -138], "mean_distance_from_Hg_to_its_4_nearest_O_Å": [2.162, 2.168, 2.175, 2.178, 2.181]}, "charge_-1": {"plane": ["(1 0 0)", "(1 0 0)", null, "(0 1 0)", "(0 1 0)"], "change_in_formation_energy_meV": [84, 49, 0, -96, -204], "mean_distance_from_Hg_to_its_6_nearest_O_Å": [2.325, 2.334, 2.343, 2.353, 2.363]}, "(+1/0)_above_the_valence_band_eV": [0.872, 0.884, 0.89, 0.879, 0.865], "(0/-1)_above_the_valence_band_eV": [1.575, 1.572, 1.559, 1.529, 1.493]}, "uniaxial_stress_along_[1 1 0]_unless_another_is_named": {"strain_%": [-1.0, 0.0, 1.0], "stress_GPa": [-1.81, 0.0, 1.74], "volume_change_per_unit_strain": 0.35, "band_gap_eV": [2.654, 2.637, 2.612], "rise_of_the_valence_top_beyond_its_mean_slope_meV": [5, 0, 3], "charge_+1": {"direction": ["[1 -1 0]", null, "[1 1 0]"], "change_in_formation_energy_meV": [-54, 0, -79], "the_same_at_the_conduction_band_meV": [-38, 0, -104], "mean_distance_from_Hg_to_its_4_nearest_O_Å": [2.027, 2.033, 2.03]}, "charge_0": {"direction": ["[1 1 0]", null, "[1 -1 0]"], "change_in_formation_energy_meV": [-14, 0, -41], "mean_distance_from_Hg_to_its_4_nearest_O_Å": [2.167, 2.175, 2.171]}, "charge_-1": {"direction": ["[0 1 1]", null, "[0 1 -1]"], "change_in_formation_energy_meV": [6, 0, -38], "mean_distance_from_Hg_to_its_6_nearest_O_Å": [2.341, 2.343, 2.347]}, "(+1/0)_above_the_valence_band_eV": [0.931, 0.89, 0.928], "(0/-1)_above_the_valence_band_eV": [1.578, 1.559, 1.562]}}, "run_times": ["HSE06 relaxation and search for lower states of the perfect supercell, in the DFT code (160 atoms): 33 s on one H200.", "HSE06 relaxation and search for lower states, in the DFT code, 3 runs (160 atoms): 42 to 78 s each on one H100.", "HSE06 relaxations and searches for lower states under strain of the perfect supercell, in the DFT code (160 atoms): 53 s on one H100.", "HSE06 relaxations and searches for lower states under strain of the perfect supercell, in the DFT code, 7 runs (160 atoms): 51 to 116 s each on one H200.", "HSE06 relaxations and searches for lower states under strain, in the DFT code, 3 runs (160 atoms): 207 to 257 s each on one H100.", "DD-r²SCAN relaxation and search for lower states of the perfect supercell, in the DFT code (160 atoms): 50 s on one H100.", "DD-r²SCAN relaxation and search for lower states, in the DFT code, 3 runs (160 atoms): 46 to 76 s each on one H100.", "r²SCAN relaxation and search for lower states of the perfect supercell, in the DFT code (160 atoms): 91 s on 16 vCPUs (AMD EPYC).", "r²SCAN relaxation and search for lower states, in the DFT code, 3 runs (160 atoms): 85 to 462 s each on 16 vCPUs (AMD EPYC, Intel Xeon)."]}